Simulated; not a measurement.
{"formula": "Ag4P3Se4", "space_group": "P-1", "property": "electric field gradients and quadrupole couplings", "method": {"name": "r²SCAN", "program": "dft", "known_error": "In our tests on 74 crystals, 83 quadrupole couplings of various elements lay typically 10% from the measured ones, and within 25% four times in five, though small ones can be far off."}, "notes": ["The gradients are for atoms at rest. Vzz is the tensor's principal value of largest size. A site's number counts its element's sites in the structure's order.", "The remaining notes are on the crystal's structure and ground state.", "r²SCAN puts Cu's and Ag's filled d levels too high, so such a compound's gap is typically 0.6 to 1.1 eV too narrow, and can close."], "caution": "Some of these results are doubtful; see the notes after them.", "values": {"sites": {"Ag1": {"Vzz_1e21_V_per_m2": 12.1, "asymmetry": 0.35, "Vzz_axis": "at 86° to its shortest bond (to Se)"}, "Ag2": {"Vzz_1e21_V_per_m2": -16.3, "asymmetry": 0.41, "Vzz_axis": "at 14° to its shortest bond (to P)"}, "Ag3": {"Vzz_1e21_V_per_m2": -11.2, "asymmetry": 0.32, "Vzz_axis": "at 15° to its shortest bond (to P)"}, "Ag4": {"Vzz_1e21_V_per_m2": -6.18, "asymmetry": 0.87, "Vzz_axis": "towards a neighbouring Se"}, "P1": {"Vzz_1e21_V_per_m2": -7.31, "asymmetry": 0.46}, "P2": {"Vzz_1e21_V_per_m2": -7.68, "asymmetry": 0.36}, "P3": {"Vzz_1e21_V_per_m2": -7.81, "asymmetry": 0.26}, "Se1": {"Vzz_1e21_V_per_m2": 36.3, "asymmetry": 0.39}, "Se2": {"Vzz_1e21_V_per_m2": 39.1, "asymmetry": 0.54}, "Se3": {"Vzz_1e21_V_per_m2": 37.7, "asymmetry": 0.26}, "Se4": {"Vzz_1e21_V_per_m2": 35.7, "asymmetry": 0.44}}}, "structure": {"cell": {"a": 6.623, "b": 7.44, "c": 11.425, "alpha": 74.45, "beta": 75.94, "gamma": 76.26}, "sites": [["Ag", "2i", 0.0812, 0.3862, 0.2249], ["Ag", "2i", 0.2803, 0.7485, 0.7963], ["Ag", "2i", 0.3528, 0.4261, 0.3858], ["Ag", "2i", 0.3617, 0.0083, 0.227], ["P", "2i", 0.1612, 0.9345, 0.4549], ["P", "2i", 0.346, 0.1028, 0.5108], ["P", "2i", 0.4274, 0.468, 0.9301], ["Se", "2i", 0.2073, 0.6371, 0.5733], ["Se", "2i", 0.2306, 0.2453, 0.0305], ["Se", "2i", 0.2518, 0.1031, 0.7121], ["Se", "2i", 0.2825, 0.6789, 0.1827]], "relaxed_in": "r²SCAN", "starting_structure": "a guess, made by putting other elements into another crystal's structure, and relaxing or resizing it with learned potentials"}, "ground_state": {"method": "r²SCAN", "program": "dft", "energy_above_hull_meV_per_atom": 0, "magnetic_order": "none"}, "notes_on_the_results": {"notes": ["By Löwdin's projections, Ag1's d orbitals hold 9.88 electrons, and dxy + dx²−y² − (dxz + dyz)/2 − dz² is −0.02, with z along the axis of Vzz; Ag2's d orbitals hold 9.85 electrons, and dxy + dx²−y² − (dxz + dyz)/2 − dz² is +0.08, with z along the axis of Vzz; Ag3's d orbitals hold 9.86 electrons, and dxy + dx²−y² − (dxz + dyz)/2 − dz² is +0.06, with z along the axis of Vzz. These counts move charge from anions to cations, so they compare only between sites with like neighbours, and to about 0.03 electron. A positive imbalance makes Vzz more positive, but uneven p orbitals, which aren't counted, often outweigh it.", "Where the asymmetry is near 1, Vzz's sign and axis say little."]}, "run_times": {"this_property": ["r²SCAN single point with electric field gradients (22 atoms, 90 k-points): 25 s on 16 vCPUs (AMD EPYC).", "r²SCAN single point (22 atoms, 90 k-points): 36 s on 16 vCPUs (AMD EPYC).", "Together these used 16 vCPU-minutes."]}}